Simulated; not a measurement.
{"formula": "Ca2SeAt2", "space_group": "R-3m", "property": "Bader charges", "method": {"name": "r²SCAN+rVV10, with Bader's analysis of the density", "program": "our DFT code", "known_error": "In our tests on over 100 crystals, our DFT code's and VASP's mean charges of an element differed by 0.01 e in the median, and by about 0.3 e at most, in perchlorates, where our DFT code's match a calculation with all the electrons."}, "notes": ["A Bader charge is not an oxidation state: in a salt it's usually smaller, and in an alloy it also counts how the atoms share the space.", "Our own script averages the atoms' charges, and gives any maximum of the density on a bond between two like atoms of a non-metal or metalloid to those atoms.", "The values leave out spin–orbit coupling.", "The remaining notes are on the crystal's structure and ground state.", "Nearly all the compounds of At from which the hull is built are copies of like elements' compounds, so a missing competing phase is likelier than usual.", "Spin–orbit coupling, left out unless a result names it, is strong in At. In our r²SCAN tests it raised four astatides' formation energies by 0.2 eV per At atom, lowered KAtF₄'s by as much, and narrowed the astatides' gaps by up to 0.9 eV.", "The gap in r²SCAN+rVV10 is typically 20 to 30% too narrow, by our tests.", "With spin–orbit coupling a gap in r²SCAN+rVV10 is usually too narrow, so it needn't be nearer the real one than the gap without."], "values": {"mean_charges_e": {"Ca": 1.49, "Se": -1.53, "At": -0.73}, "mean_basin_volumes_Å3": {"Ca": 14.4, "Se": 40.5, "At": 53.3}}, "structure": {"cell": {"a": 4.354, "c": 32.192}, "sites": [["Ca", "6c", 0, 0, 0.3846], ["Se", "3a", 0, 0, 0], ["At", "6c", 0, 0, 0.2211]], "relaxed_in": "r²SCAN+rVV10", "starting_structure": "a guess, made by putting other elements into another crystal's structure, with its cell estimated from like compounds, by learned potentials and a fit to DFT's volumes"}, "ground_state": {"method": "r²SCAN+rVV10", "program": "our DFT code", "energy_above_hull_meV_per_atom": 22, "magnetic_order": "none"}, "run_times": {"this_property": ["Our DFT code, r²SCAN+rVV10 single point with Bader charges (5 atoms, 338 k-points): 35 s on 4 vCPUs (Intel Xeon)."]}}